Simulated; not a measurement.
{"series": "Diffusion of Ti along grain boundaries of Ru (hcp)", "what_changes": "the boundary", "about": "These values are gathered from the members' own records, and the series may have further members that aren't given here. A pair of members is compared in the methods that have both. The methods disagree on it if two put it in opposite orders, each by more than any stated margin, and it's otherwise too close to tell if one is within that margin. Signs are counted likewise. A percentage is null where the mean size is within the margin. Agreement between methods doesn't show that they're right.", "quantities": [{"quantity": "activation energy in the easiest direction, in eV", "methods_and_checks": ["r²SCAN forms and saddles in the DFT code, from a learned potential's search, with the other methods as single points on those structures, scaled to their own lattices. They're at 0 K, with one defect in a small periodic cell. Each activation energy counts from the lowest state in its own cell, so a boundary that binds the mover can have a higher one than the crystal and still carry more. H, B, C, N and O were made to travel only as interstitials. This sort missed its lab check, of activation energies in metals. Differences between guests in one metal were off by 0.41 eV, or 148% of their measured size. Differences between metals' self-diffusion were off by 0.50 eV, or 54% of their measured size. Most guests' measurements are of the triple product, which includes segregation, and were compared with the route's top over the guest in the perfect crystal. The median of three of our higher-energy boundaries stood for a polycrystal. Each was taken in its easiest direction, though a real polycrystal needs the harder ones too."], "members": [{"member": "Σ13 (31-40)[0001] symmetric tilt boundary", "r²SCAN": 3.13, "PBEsol": 3.39, "RPBE": 2.98}, {"member": "(10-11)[1-210] symmetric tilt boundary", "r²SCAN": 3.74, "PBEsol": 3.96, "RPBE": 3.5}, {"member": "(11-22)[1-100] symmetric tilt boundary", "r²SCAN": 3.56, "PBEsol": 3.77, "RPBE": 3.32}, {"member": "(10-13)[1-210] symmetric tilt boundary", "r²SCAN": 3.2, "PBEsol": 3.4, "RPBE": 3.02}, {"member": "(10-12)[1-210] symmetric tilt boundary", "note": "For Ti as an interstitial, or on a site beside an interstitial Ru atom, at the boundary: in this narrow cell it can travel through its periodic image, by a closed row of displaced atoms or by leaving a part of itself behind, which is no lone defect's route. Such forms, and the hops whose proposed paths do so, were set aside. ", "r²SCAN": 3.66, "PBEsol": 3.84, "RPBE": 3.46}, {"member": "(11-21)[1-100] symmetric tilt boundary", "r²SCAN": 3.26, "PBEsol": 3.47, "RPBE": 3.03}, {"member": "(20-21)[1-210] symmetric tilt boundary", "r²SCAN": 3.13, "PBEsol": 3.28, "RPBE": 2.94}, {"member": "Σ7 (0001) twist boundary", "r²SCAN": 3.36, "PBEsol": 3.61, "RPBE": 3.15}, {"member": "Σ7 (21-30)[0001] symmetric tilt boundary", "note": "For Ti as an interstitial, or on a site beside an interstitial Ru atom, at the boundary: its highest hop along [0001] moves 3 atoms at once, by 6.3 Å in all, in a cell only 8.3 Å wide, so its barrier may depend on that width.", "r²SCAN": 2.78, "PBEsol": 2.94, "RPBE": 2.68}, {"member": "(11-23)[1-100] symmetric tilt boundary", "r²SCAN": 2.66, "PBEsol": 2.75, "RPBE": 2.46}, {"member": "(21-31) twin boundary", "note": "For Ti as an interstitial, or on a site beside an interstitial Ru atom, at the boundary: its highest hop along [-12-1-3] moves 5 atoms at once, by 7.0 Å in all, in a cell only 8.9 Å wide, so its barrier may depend on that width.", "r²SCAN": 2.73, "PBEsol": 2.8, "RPBE": 2.6}, {"member": "(11-24)[1-100] symmetric tilt boundary", "r²SCAN": 2.75, "PBEsol": 2.82, "RPBE": 2.59}], "agreement": {"margin": 0.05, "all methods": {"on_each_member's_sign": {"agree": 12, "disagree": 0}, "on_each_pair's_order": {"agree": 57, "disagree": 0, "too_close_to_tell": 9}}, "PBEsol against r²SCAN": {"on_each_member's_sign": {"agree": 12, "disagree": 0}, "on_each_pair's_order": {"agree": 60, "disagree": 0, "too_close_to_tell": 6}, "mean_difference": 0.172, "mean_absolute_difference_as_percent_of_the_mean_size": 5.5, "mean_absolute_difference_in_changes_between_members_as_percent_of_their_mean_size": 17.4}, "RPBE against r²SCAN": {"on_each_member's_sign": {"agree": 12, "disagree": 0}, "on_each_pair's_order": {"agree": 58, "disagree": 0, "too_close_to_tell": 8}, "mean_difference": -0.186, "mean_absolute_difference_as_percent_of_the_mean_size": 5.9, "mean_absolute_difference_in_changes_between_members_as_percent_of_their_mean_size": 11.6}}}, {"quantity": "segregation energy of the lowest state, in eV (negative where it's bound)", "methods_and_checks": ["r²SCAN forms and saddles in the DFT code, from a learned potential's search, with the other methods as single points on those structures, scaled to their own lattices. They're at 0 K, with one defect in a small periodic cell. Each activation energy counts from the lowest state in its own cell, so a boundary that binds the mover can have a higher one than the crystal and still carry more. H, B, C, N and O were made to travel only as interstitials. This sort missed its lab check, of activation energies in metals. Differences between guests in one metal were off by 0.41 eV, or 148% of their measured size. Differences between metals' self-diffusion were off by 0.50 eV, or 54% of their measured size. Most guests' measurements are of the triple product, which includes segregation, and were compared with the route's top over the guest in the perfect crystal. The median of three of our higher-energy boundaries stood for a polycrystal. Each was taken in its easiest direction, though a real polycrystal needs the harder ones too."], "members": [{"member": "Σ13 (31-40)[0001] symmetric tilt boundary", "r²SCAN": -0.81, "PBEsol": -0.87, "RPBE": -0.79}, {"member": "(10-11)[1-210] symmetric tilt boundary", "r²SCAN": -0.25, "PBEsol": -0.27, "RPBE": -0.25}, {"member": "(11-22)[1-100] symmetric tilt boundary", "r²SCAN": -0.28, "PBEsol": -0.3, "RPBE": -0.27}, {"member": "(10-13)[1-210] symmetric tilt boundary", "r²SCAN": -0.43, "PBEsol": -0.44, "RPBE": -0.41}, {"member": "(10-12)[1-210] symmetric tilt boundary", "note": "For Ti as an interstitial, or on a site beside an interstitial Ru atom, at the boundary: in this narrow cell it can travel through its periodic image, by a closed row of displaced atoms or by leaving a part of itself behind, which is no lone defect's route. Such forms, and the hops whose proposed paths do so, were set aside. ", "r²SCAN": -0.38, "PBEsol": -0.41, "RPBE": -0.37}, {"member": "(11-21)[1-100] symmetric tilt boundary", "r²SCAN": -0.43, "PBEsol": -0.44, "RPBE": -0.39}, {"member": "(20-21)[1-210] symmetric tilt boundary", "r²SCAN": -0.49, "PBEsol": -0.5, "RPBE": -0.48}, {"member": "Σ7 (0001) twist boundary", "r²SCAN": -0.37, "PBEsol": -0.37, "RPBE": -0.34}, {"member": "Σ7 (21-30)[0001] symmetric tilt boundary", "note": "For Ti as an interstitial, or on a site beside an interstitial Ru atom, at the boundary: its highest hop along [0001] moves 3 atoms at once, by 6.3 Å in all, in a cell only 8.3 Å wide, so its barrier may depend on that width.", "r²SCAN": -0.97, "PBEsol": -1.03, "RPBE": -0.94}, {"member": "(11-23)[1-100] symmetric tilt boundary", "r²SCAN": -0.82, "PBEsol": -0.86, "RPBE": -0.78}, {"member": "(21-31) twin boundary", "note": "For Ti as an interstitial, or on a site beside an interstitial Ru atom, at the boundary: its highest hop along [-12-1-3] moves 5 atoms at once, by 7.0 Å in all, in a cell only 8.9 Å wide, so its barrier may depend on that width.", "r²SCAN": -0.5, "PBEsol": -0.53, "RPBE": -0.48}, {"member": "(11-24)[1-100] symmetric tilt boundary", "r²SCAN": -0.36, "PBEsol": -0.43, "RPBE": -0.38}], "agreement": {"margin": 0.05, "all methods": {"on_each_member's_sign": {"agree": 12, "disagree": 0}, "on_each_pair's_order": {"agree": 54, "disagree": 0, "too_close_to_tell": 12}}, "PBEsol against r²SCAN": {"on_each_member's_sign": {"agree": 12, "disagree": 0}, "on_each_pair's_order": {"agree": 55, "disagree": 0, "too_close_to_tell": 11}, "mean_difference": -0.03, "mean_absolute_difference_as_percent_of_the_mean_size": 5.9, "mean_absolute_difference_in_changes_between_members_as_percent_of_their_mean_size": 10.4}, "RPBE against r²SCAN": {"on_each_member's_sign": {"agree": 12, "disagree": 0}, "on_each_pair's_order": {"agree": 54, "disagree": 0, "too_close_to_tell": 12}, "mean_difference": 0.0175, "mean_absolute_difference_as_percent_of_the_mean_size": 4.1, "mean_absolute_difference_in_changes_between_members_as_percent_of_their_mean_size": 7.6}}}, {"quantity": "activation energy in the easiest direction less the perfect crystal's, in eV", "methods_and_checks": ["r²SCAN forms and saddles in the DFT code, from a learned potential's search, with the other methods as single points on those structures, scaled to their own lattices. They're at 0 K, with one defect in a small periodic cell. Each activation energy counts from the lowest state in its own cell, so a boundary that binds the mover can have a higher one than the crystal and still carry more. H, B, C, N and O were made to travel only as interstitials. This sort missed its lab check, of activation energies in metals. Differences between guests in one metal were off by 0.41 eV, or 148% of their measured size. Differences between metals' self-diffusion were off by 0.50 eV, or 54% of their measured size. Most guests' measurements are of the triple product, which includes segregation, and were compared with the route's top over the guest in the perfect crystal. The median of three of our higher-energy boundaries stood for a polycrystal. Each was taken in its easiest direction, though a real polycrystal needs the harder ones too."], "members": [{"member": "Σ13 (31-40)[0001] symmetric tilt boundary", "r²SCAN": -1.93, "PBEsol": -1.93, "RPBE": -1.74}, {"member": "(10-11)[1-210] symmetric tilt boundary", "r²SCAN": -1.32, "PBEsol": -1.37, "RPBE": -1.23}, {"member": "(11-22)[1-100] symmetric tilt boundary", "r²SCAN": -1.5, "PBEsol": -1.56, "RPBE": -1.4}, {"member": "(10-13)[1-210] symmetric tilt boundary", "r²SCAN": -1.86, "PBEsol": -1.92, "RPBE": -1.71}, {"member": "(10-12)[1-210] symmetric tilt boundary", "note": "For Ti as an interstitial, or on a site beside an interstitial Ru atom, at the boundary: in this narrow cell it can travel through its periodic image, by a closed row of displaced atoms or by leaving a part of itself behind, which is no lone defect's route. Such forms, and the hops whose proposed paths do so, were set aside. ", "r²SCAN": -1.4, "PBEsol": -1.48, "RPBE": -1.26}, {"member": "(11-21)[1-100] symmetric tilt boundary", "r²SCAN": -1.8, "PBEsol": -1.85, "RPBE": -1.69}, {"member": "(20-21)[1-210] symmetric tilt boundary", "r²SCAN": -1.93, "PBEsol": -2.05, "RPBE": -1.79}, {"member": "Σ7 (0001) twist boundary", "r²SCAN": -1.7, "PBEsol": -1.71, "RPBE": -1.58}, {"member": "Σ7 (21-30)[0001] symmetric tilt boundary", "note": "For Ti as an interstitial, or on a site beside an interstitial Ru atom, at the boundary: its highest hop along [0001] moves 3 atoms at once, by 6.3 Å in all, in a cell only 8.3 Å wide, so its barrier may depend on that width.", "r²SCAN": -2.28, "PBEsol": -2.39, "RPBE": -2.05}, {"member": "(11-23)[1-100] symmetric tilt boundary", "r²SCAN": -2.4, "PBEsol": -2.57, "RPBE": -2.27}, {"member": "(21-31) twin boundary", "note": "For Ti as an interstitial, or on a site beside an interstitial Ru atom, at the boundary: its highest hop along [-12-1-3] moves 5 atoms at once, by 7.0 Å in all, in a cell only 8.9 Å wide, so its barrier may depend on that width.", "r²SCAN": -2.33, "PBEsol": -2.52, "RPBE": -2.13}, {"member": "(11-24)[1-100] symmetric tilt boundary", "r²SCAN": -2.31, "PBEsol": -2.5, "RPBE": -2.13}], "agreement": {"margin": 0.05, "all methods": {"on_each_member's_sign": {"agree": 12, "disagree": 0}, "on_each_pair's_order": {"agree": 57, "disagree": 0, "too_close_to_tell": 9}}, "PBEsol against r²SCAN": {"on_each_member's_sign": {"agree": 12, "disagree": 0}, "on_each_pair's_order": {"agree": 60, "disagree": 0, "too_close_to_tell": 6}, "mean_difference": -0.0908, "mean_absolute_difference_as_percent_of_the_mean_size": 4.8, "mean_absolute_difference_in_changes_between_members_as_percent_of_their_mean_size": 17.3}, "RPBE against r²SCAN": {"on_each_member's_sign": {"agree": 12, "disagree": 0}, "on_each_pair's_order": {"agree": 58, "disagree": 0, "too_close_to_tell": 8}, "mean_difference": 0.148, "mean_absolute_difference_as_percent_of_the_mean_size": 7.8, "mean_absolute_difference_in_changes_between_members_as_percent_of_their_mean_size": 11.5}}}, {"quantity": "activation energy of that mover's dilute flux in the easiest direction less the perfect crystal's, in eV (with the segregation energy counted)", "methods_and_checks": ["r²SCAN forms and saddles in the DFT code, from a learned potential's search, with the other methods as single points on those structures, scaled to their own lattices. They're at 0 K, with one defect in a small periodic cell. Each activation energy counts from the lowest state in its own cell, so a boundary that binds the mover can have a higher one than the crystal and still carry more. H, B, C, N and O were made to travel only as interstitials. This sort missed its lab check, of activation energies in metals. Differences between guests in one metal were off by 0.41 eV, or 148% of their measured size. Differences between metals' self-diffusion were off by 0.50 eV, or 54% of their measured size. Most guests' measurements are of the triple product, which includes segregation, and were compared with the route's top over the guest in the perfect crystal. The median of three of our higher-energy boundaries stood for a polycrystal. Each was taken in its easiest direction, though a real polycrystal needs the harder ones too."], "members": [{"member": "Σ13 (31-40)[0001] symmetric tilt boundary", "r²SCAN": -2.74, "PBEsol": -2.81, "RPBE": -2.53}, {"member": "(10-11)[1-210] symmetric tilt boundary", "r²SCAN": -1.57, "PBEsol": -1.64, "RPBE": -1.48}, {"member": "(11-22)[1-100] symmetric tilt boundary", "r²SCAN": -1.78, "PBEsol": -1.86, "RPBE": -1.68}, {"member": "(10-13)[1-210] symmetric tilt boundary", "r²SCAN": -2.29, "PBEsol": -2.37, "RPBE": -2.12}, {"member": "(10-12)[1-210] symmetric tilt boundary", "note": "For Ti as an interstitial, or on a site beside an interstitial Ru atom, at the boundary: in this narrow cell it can travel through its periodic image, by a closed row of displaced atoms or by leaving a part of itself behind, which is no lone defect's route. Such forms, and the hops whose proposed paths do so, were set aside. ", "r²SCAN": -1.78, "PBEsol": -1.89, "RPBE": -1.63}, {"member": "(11-21)[1-100] symmetric tilt boundary", "r²SCAN": -2.23, "PBEsol": -2.29, "RPBE": -2.08}, {"member": "(20-21)[1-210] symmetric tilt boundary", "r²SCAN": -2.42, "PBEsol": -2.55, "RPBE": -2.26}, {"member": "Σ7 (0001) twist boundary", "r²SCAN": -2.07, "PBEsol": -2.09, "RPBE": -1.92}, {"member": "Σ7 (21-30)[0001] symmetric tilt boundary", "note": "For Ti as an interstitial, or on a site beside an interstitial Ru atom, at the boundary: its highest hop along [0001] moves 3 atoms at once, by 6.3 Å in all, in a cell only 8.3 Å wide, so its barrier may depend on that width.", "r²SCAN": -3.25, "PBEsol": -3.42, "RPBE": -2.98}, {"member": "(11-23)[1-100] symmetric tilt boundary", "r²SCAN": -3.22, "PBEsol": -3.44, "RPBE": -3.05}, {"member": "(21-31) twin boundary", "note": "For Ti as an interstitial, or on a site beside an interstitial Ru atom, at the boundary: its highest hop along [-12-1-3] moves 5 atoms at once, by 7.0 Å in all, in a cell only 8.9 Å wide, so its barrier may depend on that width.", "r²SCAN": -2.82, "PBEsol": -3.05, "RPBE": -2.61}, {"member": "(11-24)[1-100] symmetric tilt boundary", "r²SCAN": -2.68, "PBEsol": -2.93, "RPBE": -2.51}], "agreement": {"margin": 0.05, "all methods": {"on_each_member's_sign": {"agree": 12, "disagree": 0}, "on_each_pair's_order": {"agree": 62, "disagree": 1, "too_close_to_tell": 3}}, "PBEsol against r²SCAN": {"on_each_member's_sign": {"agree": 12, "disagree": 0}, "on_each_pair's_order": {"agree": 63, "disagree": 1, "too_close_to_tell": 2}, "mean_difference": -0.124, "mean_absolute_difference_as_percent_of_the_mean_size": 5.2, "mean_absolute_difference_in_changes_between_members_as_percent_of_their_mean_size": 13.3}, "RPBE against r²SCAN": {"on_each_member's_sign": {"agree": 12, "disagree": 0}, "on_each_pair's_order": {"agree": 62, "disagree": 0, "too_close_to_tell": 4}, "mean_difference": 0.167, "mean_absolute_difference_as_percent_of_the_mean_size": 6.9, "mean_absolute_difference_in_changes_between_members_as_percent_of_their_mean_size": 8.2}}}]}